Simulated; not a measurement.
{"series": "Adsorption of compounds of W on TiN(111), with a full layer of O in the places of the next N", "what_changes": "the ligands", "about": "These values are gathered from the members' own records, and the series may have further members that aren't given here. A pair of members is compared in the methods that have both. The methods disagree on it if two put it in opposite orders, each by more than any stated margin, and it's otherwise too close to tell if one is within that margin. Signs are counted likewise. A percentage is null where the mean size is within the margin. Agreement between methods doesn't show that they're right.", "quantities": [{"quantity": "adsorption energy, in eV", "methods_and_checks": ["Plane-wave PAW DFT, with one adsorbate in a periodic slab's cell. A learned potential proposed the poses, r²SCAN+rVV10 relaxed the best, and the other functionals took its lowest structure, which they relaxed again on metals and left as it was elsewhere, so another form may be lower in them. Each value is for the lowest structure found in which the adsorbate stays whole, counted from the clean slab and the free adsorbate, and is negative for binding. A member that reacted in every start, or in effect in its lowest structure, is missing. Reactions weren't searched for and no barrier was calculated, so a member with no remark on a lower product may be only metastable too. Members can also differ in their cell, as each one's coverage shows, and unlike surfaces in their slab's thickness and in how fully they're ended."], "members": [{"member": "WCl5", "note": "1.1 per nm²; Cl bonded to the surface's Ti at 2.37 Å, with 3 Ti–N bonds of the slab opened; its class is unchecked against measurements", "r²SCAN+rVV10": -1.22, "rev-vdW-DF2": -0.79, "vdW-DF2": -1.67}, {"member": "WF6", "note": "1.1 per nm²; W bonded to the surface's Ti at 2.51 Å, with 3 Ti–N bonds of the slab opened; its class is unchecked against measurements", "r²SCAN+rVV10": -0.55, "rev-vdW-DF2": -0.07, "vdW-DF2": -1.03}, {"member": "W(CO)6", "note": "1.1 per nm²; no bond to the surface; its class is unchecked against measurements", "r²SCAN+rVV10": -0.47, "rev-vdW-DF2": -0.35, "vdW-DF2": -0.42}, {"member": "W(NtBu)2(NMe2)2", "note": "0.7 per nm²; N bonded to the surface's Ti at 2.06 Å, with 3 Ti–N bonds of the slab opened; its class is unchecked against measurements", "r²SCAN+rVV10": -1.82, "rev-vdW-DF2": -1.57, "vdW-DF2": -2.15}], "agreement": {"margin": 0.05, "all methods": {"on_each_member's_sign": {"agree": 4, "disagree": 0}, "on_each_pair's_order": {"agree": 5, "disagree": 1}}, "rev-vdW-DF2 against r²SCAN+rVV10": {"on_each_member's_sign": {"agree": 4, "disagree": 0}, "on_each_pair's_order": {"agree": 5, "disagree": 1}, "mean_difference": 0.32, "mean_absolute_difference_as_percent_of_the_mean_size": 31.5, "mean_absolute_difference_in_changes_between_members_as_percent_of_their_mean_size": 26.7}, "vdW-DF2 against r²SCAN+rVV10": {"on_each_member's_sign": {"agree": 4, "disagree": 0}, "on_each_pair's_order": {"agree": 6, "disagree": 0}, "mean_difference": -0.302, "mean_absolute_difference_as_percent_of_the_mean_size": 32.3, "mean_absolute_difference_in_changes_between_members_as_percent_of_their_mean_size": 36.2}}}]}